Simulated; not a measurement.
{"title": "O dissolved in ZrB₂, between its sites and at its vacancies", "series": ["Light impurities in ZrB₂, at B vacancies", "Light impurities in ZrB₂, at Zr vacancies", "Light impurities in ZrB₂, between the sites", "O in conducting borides, oxides and phosphides, at vacancies", "O in conducting borides, oxides and phosphides, between the sites"], "method": "Plane-wave PAW DFT in VASP 6.6.1, in a neutral periodic cell of the ideal crystal, of fixed size, with no spin–orbit coupling. The supercells have no spin, though PBEsol tested the guest's main structures for a moment. The learned potentials PET-OMat-S 1.0 and PET-MAD-S 1.6 proposed structures and shaped the optimiser's steps, and give none of the values. r²SCAN relaxed them with quicker settings: a coarse 2×2×2 k-mesh, a smearing of 0.2 eV, a cutoff of 400 eV, and softer PAW datasets, some with fewer semicore shells. Those also gave the guest's force constants, by central differences with the host held still. Its final energies are single points at 500 eV, with the recommended or harder datasets, on a 5×5×4 mesh in the coarse mesh's density (Harris's energy), extrapolated from a smearing of 0.1 eV to none. For those each structure was given any symmetry that it had within 0.1 Å, and stretched to those datasets' lattice, which was relaxed at 800 eV. r²SCAN+rVV10, PBEsol and RPBE gave single points at those structures on the coarse mesh, stretched to each one's own lattice (for r²SCAN+rVV10 only to first order, by the pressure), and take r²SCAN's correction for the mesh and its force constants. Each relaxed its own gases and elements.", "search": "Each potential relaxed the guest from starts all over the crystal and within 2.8 Å of each vacancy, and shook the lowest forms. Forms with a neighbour of another element in the vacancy, and the guest at that neighbour's site, were also sought. r²SCAN screened the unlike low ones by single points, and relaxed the likeliest. A lower form can be missed, and the guest meets no other defect or guest. Twenty random cases were searched again, harder and from another seed but with the same potentials. They gave no lower interstitial, and one trap that was 0.04 eV lower. ", "definitions": "A solution energy is that of putting one guest atom in the crystal, in the lowest form found, and is positive where that costs energy. It's static unless it has the zero-point energies, of the guest and the gas alone. At a vacancy the guest may take the empty site or lie beside it, and the removed atom joins its own pure element (α-rhombohedral B; hexagonal close-packed Zr), so those energies are lower in a crystal that is poor in that element, and the sites are not for one equilibrium. A binding energy is that gained when an interstitial guest meets a vacancy that is already there. A solubility is the guests per host atom in equilibrium with 1 bar of each named gas, for an ideal gas and guests that don't meet. Above about −2 it only says how far the guest's activity must fall for the solution to be dilute, and any compound that the guest forms with the host would cap it. Values at a temperature count the guest's own harmonic vibrations and its equivalent places, but not the host's vibrations, expansion, melting or changes of phase, which can be worth a decade or two. A relaxation volume is the defect's swelling of the crystal at a fixed shape: the rise in the cell's pressure times its volume, over the bulk modulus for an even scaling of the perfect crystal. A free crystal's can differ much where the crystal is anisotropic or its atoms shift under pressure, and a small one even in sign. The strain energy is roughly what the even swelling would release, and hasn't been taken off.", "known_errors": "We found no sound measurement for this sort of guest and host, so these values are unchecked. In tests, a still finer mesh moved solution and binding energies by up to 0.07 eV (6%) in eight cases, harder datasets at 600 eV by up to 0.04 eV (1%) in six, and a self-consistent density moved five solution energies by up to 0.03 eV (1%). Seventeen metals' vacancies were within 3% of a second program's. The fine mesh's own correction can be 0.6 eV (20 to 60%), so the other methods, which borrow it, aren't wholly independent. The cell's size wasn't tested. Relaxation volumes come from the coarse mesh, and were up to 12% off for five interstitials, and probably about 20% for copper's vacancy, though one doubtful test gave 50%.", "host": {"name": "ZrB₂", "structure": "AlB₂ type", "space_group": "P6/mmm (191)", "r²SCAN lattice constants, Å": [3.168, 3.168, 3.551], "r²SCAN bulk modulus, under a uniform stretch with no relaxation, GPa": 243, "supercell": "192 sites, about 13 Å or more from their images", "formation energy, eV per atom": {"r²SCAN": -1.07, "r²SCAN+rVV10": -1.09, "PBEsol": -1.08, "RPBE": -0.99}, "r²SCAN mean Bader charges, e": {"Zr": 1.62, "B": -0.81}}, "forms": {"as an interstitial": {"solution energy, eV": {"from O₂ gas": {"static": {"r²SCAN": 1.28, "r²SCAN+rVV10": 1.21, "PBEsol": 1.36, "RPBE": 1.78}, "with zero-point energies": {"r²SCAN": 1.36, "r²SCAN+rVV10": 1.29, "PBEsol": 1.44, "RPBE": 1.86}}, "from H₂O, leaving H₂": {"static": {"r²SCAN": 3.77, "r²SCAN+rVV10": 3.7, "PBEsol": 4.0, "RPBE": 4.15}, "with zero-point energies": {"r²SCAN": 3.59, "r²SCAN+rVV10": 3.52, "PBEsol": 3.83, "RPBE": 3.98}}}, "agreement": "r²SCAN, r²SCAN+rVV10, PBEsol and RPBE put the static solution energy from O₂ gas from 1.21 to 1.78 eV, a spread of 45% of r²SCAN's value.", "log₁₀ of the solubility in this form": {"under O₂": {"100 °C": {"r²SCAN": -22.7, "r²SCAN+rVV10": -21.7, "PBEsol": -23.8, "RPBE": -29.5}, "400 °C": {"r²SCAN": -14.7, "r²SCAN+rVV10": -14.2, "PBEsol": -15.3, "RPBE": -18.5}, "800 °C": {"r²SCAN": -10.9, "r²SCAN+rVV10": -10.6, "PBEsol": -11.3, "RPBE": -13.3}}, "under H₂O and H₂": {"100 °C": {"r²SCAN": -51.0, "r²SCAN+rVV10": -50.0, "PBEsol": -54.2, "RPBE": -56.3}, "400 °C": {"r²SCAN": -29.2, "r²SCAN+rVV10": -28.7, "PBEsol": -31.0, "RPBE": -32.1}, "800 °C": {"r²SCAN": -19.0, "r²SCAN+rVV10": -18.6, "PBEsol": -20.1, "RPBE": -20.8}}}, "r²SCAN's lowest form": {"form": "The guest lies 1.06 Å from the nearest site, which is one of B.", "guest's nearest atoms' distances, Å": {"B": [1.41, 1.41]}, "guest's Bader charge, e": -1.74, "guest's Bader volume, Å³": 8.7, "quanta of the guest's vibrations, meV": [65, 73, 115], "relaxation volume, Å³": 11.7, "strain energy of the fixed cell, eV": 0.05, "atoms around the guest (x y z from it, Å)": "B 0.00 1.27 -0.62; B 0.00 -1.27 -0.62; Zr -1.63 0.00 1.33; Zr 1.63 0.00 1.33; B -1.60 -1.93 -0.54; B 1.60 1.93 -0.54; B 1.60 -1.93 -0.54; B -1.60 1.93 -0.54; Zr -1.60 0.00 -2.36; Zr 1.60 0.00 -2.36; Zr 0.00 -2.81 1.27; Zr 0.00 2.81 1.27; B 0.00 0.92 3.02; B 0.00 -0.92 3.02; B -3.14 0.92 -0.54; B -3.14 -0.92 -0.54; B 3.14 0.92 -0.54; B 3.14 -0.92 -0.54"}, "other low forms": [{"static energy over that form, eV": {"r²SCAN": 0.14, "r²SCAN+rVV10": 0.11, "PBEsol": 0.08, "RPBE": 0.13}, "in r²SCAN": {"form": "The guest lies 1.29 Å from the nearest site, which is one of B.", "guest's nearest atoms' distances, Å": {"B": [1.42]}, "guest's Bader charge, e": -1.55, "guest's Bader volume, Å³": 8.0, "quanta of the guest's vibrations, meV": [84, 84, 91], "relaxation volume, Å³": 11.2, "strain energy of the fixed cell, eV": 0.05, "atoms around the guest (x y z from it, Å)": "B 0.00 0.00 1.42; Zr -1.68 -0.97 -0.53; Zr 1.68 -0.97 -0.53; Zr 0.00 1.94 -0.53; B 1.68 0.97 1.44; B 0.00 -1.94 1.44; B -1.68 0.97 1.44; B 0.00 0.00 -2.43; B 1.58 0.91 -2.28; B 0.00 -1.82 -2.28; B -1.58 0.91 -2.28; B -1.59 -2.76 1.31; B -3.19 0.01 1.31; B 1.60 2.76 1.31; B 3.19 0.01 1.31; B 1.59 -2.76 1.31; B -1.60 2.76 1.31"}}]}, "at the B vacancy": {"lone vacancy's formation energy, eV": {"r²SCAN": 3.21, "r²SCAN+rVV10": 3.28, "PBEsol": 3.37, "RPBE": 3.08}, "solution energy, with the making of the vacancy, eV": {"from O₂ gas": {"static": {"r²SCAN": 1.4, "r²SCAN+rVV10": 1.34, "PBEsol": 1.47, "RPBE": 1.82}, "with zero-point energies": {"r²SCAN": 1.44, "r²SCAN+rVV10": 1.39, "PBEsol": 1.52, "RPBE": 1.86}}, "from H₂O, leaving H₂": {"static": {"r²SCAN": 3.89, "r²SCAN+rVV10": 3.83, "PBEsol": 4.11, "RPBE": 4.18}, "with zero-point energies": {"r²SCAN": 3.68, "r²SCAN+rVV10": 3.62, "PBEsol": 3.9, "RPBE": 3.98}}}, "binding energy, eV": {"static": {"r²SCAN": 3.09, "r²SCAN+rVV10": 3.15, "PBEsol": 3.26, "RPBE": 3.04}, "with zero-point energies": {"r²SCAN": 3.12, "r²SCAN+rVV10": 3.18, "PBEsol": 3.29, "RPBE": 3.07}}, "agreement": "r²SCAN, r²SCAN+rVV10, PBEsol and RPBE put the static binding energy from 3.04 to 3.26 eV, a spread of 7% of r²SCAN's value.", "log₁₀ of the vacancies per host atom that would trap half of the guests": {"100 °C": {"r²SCAN": -42.5, "r²SCAN+rVV10": -43.2, "PBEsol": -44.8, "RPBE": -41.8}, "400 °C": {"r²SCAN": -23.8, "r²SCAN+rVV10": -24.2, "PBEsol": -25.0, "RPBE": -23.4}, "800 °C": {"r²SCAN": -15.1, "r²SCAN+rVV10": -15.3, "PBEsol": -15.8, "RPBE": -14.9}}, "in r²SCAN": {"form": "The guest lies 0.74 Å from the nearest site, which is one of B. Site with no atom of its own within 0.7 Å: B (0.7 Å from the guest).", "guest's nearest atoms' distances, Å": {"B": [1.4]}, "guest's Bader charge, e": -1.56, "guest's Bader volume, Å³": 9.6, "quanta of the guest's vibrations, meV": [41, 54, 92], "relaxation volume, Å³": 5.2, "strain energy of the fixed cell, eV": 0.01, "atoms around the guest (x y z from it, Å)": "B 1.21 0.70 0.00; Zr -0.64 1.44 1.72; Zr 0.93 -1.27 1.72; Zr -0.64 1.44 -1.72; Zr 0.93 -1.27 -1.72; B -2.42 0.60 0.00; B -0.69 -2.40 0.00; B 2.62 -0.34 0.00; B 1.01 2.44 0.00; Zr -2.25 -1.30 1.75; Zr -2.25 -1.30 -1.75; B 0.92 -3.13 0.00; B -2.26 2.36 0.00; B 2.52 -2.19 0.00; B -0.63 3.28 0.00; Zr 2.57 1.48 1.81; Zr 2.57 1.48 -1.81"}}, "at the Zr vacancy": {"lone vacancy's formation energy, eV": {"r²SCAN": 5.21, "r²SCAN+rVV10": 5.39, "PBEsol": 5.7, "RPBE": 5.0}, "solution energy, with the making of the vacancy, eV": {"from O₂ gas": {"static": {"r²SCAN": 4.81, "r²SCAN+rVV10": 4.87, "PBEsol": 5.15, "RPBE": 4.98}, "with zero-point energies": {"r²SCAN": 4.86, "r²SCAN+rVV10": 4.91, "PBEsol": 5.2, "RPBE": 5.03}}, "from H₂O, leaving H₂": {"static": {"r²SCAN": 7.3, "r²SCAN+rVV10": 7.35, "PBEsol": 7.79, "RPBE": 7.35}, "with zero-point energies": {"r²SCAN": 7.09, "r²SCAN+rVV10": 7.15, "PBEsol": 7.59, "RPBE": 7.15}}}, "binding energy, eV": {"static": {"r²SCAN": 1.68, "r²SCAN+rVV10": 1.74, "PBEsol": 1.91, "RPBE": 1.8}, "with zero-point energies": {"r²SCAN": 1.71, "r²SCAN+rVV10": 1.76, "PBEsol": 1.94, "RPBE": 1.83}}, "agreement": "r²SCAN, r²SCAN+rVV10, PBEsol and RPBE put the static binding energy from 1.68 to 1.91 eV, a spread of 14% of r²SCAN's value.", "log₁₀ of the vacancies per host atom that would trap half of the guests": {"100 °C": {"r²SCAN": -24.0, "r²SCAN+rVV10": -24.7, "PBEsol": -27.1, "RPBE": -25.5}, "400 °C": {"r²SCAN": -13.7, "r²SCAN+rVV10": -14.1, "PBEsol": -15.4, "RPBE": -14.6}, "800 °C": {"r²SCAN": -8.9, "r²SCAN+rVV10": -9.2, "PBEsol": -10.0, "RPBE": -9.5}}, "in r²SCAN": {"form": "The guest lies 1.41 Å from the nearest site, which is one of Zr. Site with no atom of its own within 0.7 Å: Zr (1.4 Å from the guest).", "guest's nearest atoms' distances, Å": {"B": [1.49, 1.49]}, "guest's Bader charge, e": -1.64, "guest's Bader volume, Å³": 10.8, "quanta of the guest's vibrations, meV": [59, 65, 73], "relaxation volume, Å³": 1.2, "strain energy of the fixed cell, eV": 0.0, "atoms around the guest (x y z from it, Å)": "B -0.71 -0.73 1.09; B 0.98 0.25 1.09; Zr 0.99 -1.71 -0.76; B -2.27 0.16 1.15; B 1.00 2.05 1.15; B -0.60 -0.77 -2.55; B 0.97 0.14 -2.55; Zr -2.20 -1.67 -0.72; Zr 2.55 1.08 -0.72; B -0.61 -2.59 1.07; B 2.55 -0.76 1.07; B -2.18 1.95 1.08; B -0.60 2.86 1.08; Zr -0.63 1.09 2.91; B -2.16 0.14 -2.46; B 0.95 1.94 -2.46; Zr 0.97 -1.68 2.86"}}}, "run_times": ["a perfect crystal, relaxed in r²SCAN in VASP, 4 runs (2 to 12 atoms): 45 to 417 s each on 32 vCPUs (AMD EPYC, Intel Xeon).", "a perfect crystal, relaxed in PBEsol in VASP, 3 runs (2 to 12 atoms): 96 to 209 s each on 32 vCPUs (AMD EPYC, Intel Xeon).", "a perfect crystal, relaxed in RPBE in VASP, 3 runs (2 to 12 atoms): 82 to 324 s each on 32 vCPUs (AMD EPYC).", "a perfect crystal, relaxed in r²SCAN+rVV10 in VASP, 3 runs (2 to 12 atoms): 112 to 400 s each on 32 vCPUs (AMD EPYC, Intel Xeon).", "a reference gas, relaxed in r²SCAN in VASP, with its vibrations, 3 runs (2 to 3 atoms): 197 to 478 s each on 16 vCPUs (AMD EPYC).", "a reference gas, relaxed in PBEsol in VASP, with its vibrations, 3 runs (2 to 3 atoms): 195 to 297 s each on 16 vCPUs (AMD EPYC, Intel Xeon).", "a reference gas, relaxed in RPBE in VASP, with its vibrations, 3 runs (2 to 3 atoms): 90 to 297 s each on 16 vCPUs (AMD EPYC, Intel Xeon).", "a reference gas, relaxed in r²SCAN+rVV10 in VASP, with its vibrations, 3 runs (2 to 3 atoms): 550 to 1,077 s each on 16 vCPUs (AMD EPYC).", "single points in r²SCAN and r²SCAN+rVV10 in VASP, with Bader charges by critic2, and r²SCAN's levels on the fine mesh, 9 runs (191 to 193 atoms): 3,002 to 12,199 s each on 32 vCPUs (AMD EPYC, Intel Xeon).", "a PBEsol single point in VASP, on the coarse mesh, 9 runs (191 to 193 atoms): 937 to 1,680 s each on 16 vCPUs (AMD EPYC, Intel Xeon).", "a RPBE single point in VASP, on the coarse mesh, 9 runs (191 to 193 atoms): 996 to 1,972 s each on 16 vCPUs (AMD EPYC, Intel Xeon).", "a search for forms and paths with the learned potential PET-OMat-S 1.0, which only proposes structures (193 atoms): 2,955 s on 8 vCPUs (AMD EPYC).", "a search for forms and paths with the learned potential PET-MAD-S 1.6, which only proposes structures (193 atoms): 3,213 s on 8 vCPUs (AMD EPYC).", "the choice of the next runs, with any further paths from the learned potential PET-OMat-S 1.0, 6 runs: 2 to 3 s each on 4 vCPUs (AMD EPYC).", "a r²SCAN single point in VASP, to screen a proposed structure, 12 runs (192 to 193 atoms): 850 to 1,810 s each on 16 vCPUs (AMD EPYC, Intel Xeon).", "a r²SCAN relaxation in VASP, with the guest's force constants, 5 runs (192 to 193 atoms): 2,557 to 3,753 s each on 32 vCPUs (AMD EPYC, Intel Xeon).", "a r²SCAN search for a saddle in VASP, with the guest's force constants and a descent to its ends, 3 runs (193 atoms): 3,523 to 5,988 s each on 32 vCPUs (AMD EPYC, Intel Xeon).", "a r²SCAN search for a saddle in VASP, from an elastic band, with the guest's force constants and a descent to its ends, 3 runs (193 atoms): 12,466 to 15,276 s each on 32 vCPUs (AMD EPYC, Intel Xeon).", "PBEsol single points in VASP, with and without spin, 4 runs (192 to 193 atoms): 1,872 to 4,133 s each on 16 vCPUs (AMD EPYC, Intel Xeon).", "a search for single sites' forms with the learned potential PET-MAD-S 1.6, which only proposes structures, 2 runs (191 atoms): 997 to 1,148 s each on 4 vCPUs (AMD EPYC).", "a search for single sites' forms with the learned potential PET-OMat-S 1.0, which only proposes structures, 2 runs (191 atoms): 762 to 836 s each on 4 vCPUs (AMD EPYC).", "a r²SCAN relaxation in VASP, 2 runs (191 atoms): 1,220 to 1,252 s each on 32 vCPUs (Intel Xeon).", "a search for the guest's forms at a vacancy with the learned potential PET-OMat-S 1.0, which only proposes structures, 4 runs (192 atoms): 203 to 483 s each on 8 vCPUs (AMD EPYC, Intel Xeon).", "a search for the guest's forms at a vacancy with the learned potential PET-MAD-S 1.6, which only proposes structures, 2 runs (192 atoms): 312 to 650 s each on 8 vCPUs (AMD EPYC, Intel Xeon)."]}